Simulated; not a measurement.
{"formula": "BaPmAgTe3", "space_group": "Cmcm", "property": "band gap", "method": {"name": "HSE06, without phonons or spin–orbit coupling, but for the values that name the coupling", "program": "our DFT code", "known_error": "In our tests on 80 compounds of Cu or Ag, HSE06 missed the measured gap by 0.35 eV on average, and was usually too narrow."}, "notes": ["Real 4f levels can lie within the gap, and absorb light below it.", "Coordinates of k are in the reciprocal axes of the conventional cell.", "The remaining notes are on the crystal's structure and ground state.", "Pm is calculated as trivalent, with its 4f electrons held in the core, so their moment and levels are left out. Its PAW file is pslibrary's, regenerated with an added f projector that was set by agreement with VASP.", "The ground state's values with spin–orbit coupling are our DFT code's without it, plus the changes that VASP finds in r²SCAN, since our DFT code can't add it with our PAW files that hold 4f electrons in the core."], "caution": "The crystal's structure or ground state is in some doubt; see the notes after the results.", "values": {"band_gap_eV": 1.31, "gap_type": "indirect", "valence_top_at": "Γ", "conduction_bottom_at": "zone-boundary point k = (0, 1, 0)", "least_direct_gap_eV": 1.6, "least_direct_gap_at": "zone-boundary point k = (0, 1, 0)", "band_gap_with_spin_orbit_eV": 1.07, "least_direct_gap_with_spin_orbit_eV": 1.42}, "structure": {"cell": {"a": 4.544, "b": 15.039, "c": 11.569}, "sites": [["Ag", "4c", 0, 0.4699, 0.25], ["Ba", "4c", 0, 0.7541, 0.25], ["Pm", "4a", 0, 0, 0], ["Te", "4c", 0, 0.0812, 0.25], ["Te", "8f", 0, 0.3587, 0.0559]], "relaxed_in": "r²SCAN+rVV10", "starting_structure": "a guess, made by putting other elements into another crystal's structure, and relaxing or resizing it with learned potentials"}, "ground_state": {"method": "r²SCAN+rVV10", "program": "our DFT code", "energy_above_hull_meV_per_atom": 0, "band_gap_eV": 0.97, "band_gap_with_spin_orbit_eV": 0.73, "magnetic_order_without_4f_moments": "none"}, "notes_on_the_results": {"notes": ["The gap with spin–orbit coupling is HSE06's, less the 0.24 eV that the coupling takes from the gap in VASP's r²SCAN on this structure. That is only an estimate, and may be too wide, since VASP's band edges weren't searched for. The least direct gap with it is estimated in the same way. The coupling can't be added in our DFT code, since our PAW files with 4f electrons in the core are only scalar-relativistic.", "The remaining notes are on the crystal's structure and ground state.", "The ground state's band edges weren't searched for again with spin–orbit coupling, so its gap with that may be too wide."]}, "run_times": {"this_property": ["Our DFT code, HSE06 single point with band energies (12 atoms, 48 k-points, bands at 1 k-point): 2.2 min on 32 vCPUs (Intel Xeon).", "Our DFT code, HSE06 single point (12 atoms, 48 k-points): 93 s on 32 vCPUs (Intel Xeon).", "Together these used 2.0 vCPU-hours."]}}